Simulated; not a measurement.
{"material": "Fm-3m NiSi₂(111) on P2/c LuTaO₄(010)", "family": "metals on semiconductors and insulators", "design": {"substrate": "LuTaO4", "film": "NiSi2", "fit": 1}, "method": "One abrupt interface between two stoichiometric slabs in vacuum, at 0 K, with the film strained to the substrate. Indices are on the axes of each space group's standard setting. Each crystal was relaxed beforehand in r²SCAN+rVV10 in VASP. The learned potential PET-MAD ranked its faces and endings, and with D3 chose the arrangement, and but for magnetic metals and some other magnets set the film's thinning and inner displacements and each slab's far face, which DFT holds as they are. r²SCAN+rVV10 in our DFT code (PAW, 480 eV, dipole correction) relaxed up to 6 Å on each side of the interface, and the same atoms of each slab alone, for up to three pairs of endings. The values are those of the pair with the highest work of separation less the cost of its two cuts, which is the potential's less what the bare slabs gain in DFT. Band edges are those of the unstrained bulk crystals in HSE06, plus any spin–orbit shift from r²SCAN in VASP, lined up by the atoms' potentials in each slab's middle, and followed to the interface along any field there.", "check_against_measurements": {"summary": "The barriers were compared with published measurements on 249 pairs, whatever face was measured and with a pair's two barriers related by its measured gap, and were 0.45 eV off for electrons and 0.53 for holes (root mean square), with the largest misses on wide gaps. Their differences between two substrates under one metal beat predicting none, though for electrons only narrowly without the gaps of over 5 eV, but those between two metals on one substrate didn't: they were 0.44 eV off against 0.38, though 70% of those measured at 0.2 eV or more had the right sign. The works were compared with those of 62 pairs, mostly from liquid drops on ceramics or glass and then raised by 28% (the median by which the solid metals' calculated surface energies exceed their liquids' measured surface tensions), and were 0.76 J/m² too high on average, most of all on nitrides, SiC and diamond, and their differences were worse than predicting none (1.04 against 0.54 J/m²). The dipole is unchecked. Where two metals' barriers were calculated to differ by 0.65 eV or more, the measured difference was typically a third of that, so a ranking of metals is the calculation's, and may not hold in real contacts. The 25 electron barriers that were calculated at 0.6 eV or less, with 1.5 eV or more for holes, were 0.5 eV too low on average. About a fifth of the library was added after this comparison: most of its magnets, ordered alloys and semimetals, every crystal of over 24 atoms, and those with Pr, Nd or a noble gas. Eleven electron barriers with those metals, seven of them Cr's, were then 0.77 eV off, or 0.43 without Cr on BN, which was 2.2 eV too low. Three more were stopped unfinished.", "properties": {"electron barrier": {"bar": "missed, with an error in a change of substrate of 0.63 eV, against a bar of 0.40 and 1.31 for predicting no change", "least_change_taken_as_resolved": "0.65 eV"}, "hole barrier": {"bar": "missed, with an error in a change of substrate of 0.80 eV, against a bar of 0.40 and 1.71 for predicting no change", "least_change_taken_as_resolved": "0.8 eV"}}, "failed": {"a barrier's change between two metals on one substrate": "an error of 0.44 eV, against a bar of 0.40 and 0.38 for predicting no change", "work of separation": "an error in a change of 1.04 J/m², against a bar of 0.45 and 0.54 for predicting no change"}}, "known_limit": "Against measurements of liquid metals on crystals with a gap, this method's works of separation did worse than predicting no change. They are those of ideal, clean faces, and can be many times the measured ones, above all on diamond, SiC and nitrides. Where our DFT code holds a lanthanide's 4f shell in the core, it uses pslibrary's PAW files with an added f projector. That projector was set by agreement with VASP, so a repeat in VASP isn't wholly independent.", "warnings": ["The 4f electrons of Lu are held in the core, as for a trivalent atom, by pslibrary's PAW files with an added f projector that was set by agreement with VASP.", "Nothing tests how far the two crystals would react in time, or whether this interface could be grown. Other faces, endings or oxygen contents can give very different values."], "substrate": {"formula": "LuTaO4", "space_group": "P2/c", "lattice_lengths_A": [5.021, 5.373, 5.188], "face": "(010)", "cells_in_the_ending": 1, "outer_planes_before_relaxing": "O₂, Lu at 0.8 Å, Ta at 1.2 Å, O₂ at 1.9 Å", "on_the_relaxed_bare_face": "each element's outermost atom lies at a depth of 0.0 Å for O, 1.0 Å for Lu and 1.1 Å for Ta", "hse06_gap_eV": 5.71, "r2scan_rvv10_gap_without_spin_orbit_coupling_eV": 4.63, "spin_orbit_coupling_included": true, "bare_ionisation_energy_eV": 8.83, "bare_electron_affinity_eV": 3.13}, "film": {"formula": "NiSi2", "space_group": "Fm-3m", "lattice_lengths_A": [5.375, 5.375, 5.375], "face": "(111)", "cells_in_the_ending": 1, "outer_planes_before_relaxing": "Si, Ni at 0.8 Å, Si at 1.6 Å", "on_the_relaxed_bare_face": "each element's outermost atom lies at a depth of 0.0 Å for Si and 0.7 Å for Ni", "note": "The lattice lengths are the unstrained crystal's, and the bare levels the strained film's.", "bare_work_function_eV": 4.8}, "fit": "4 cells of NiSi₂(111) on 2 of LuTaO₄(010), with [1-21] along [101], in 51.8 Å² and 144 atoms; the film is strained by +4.5% and −0.9% in the plane and −1.0% along its normal", "values": {"electron_barrier_eV": 0.52, "hole_barrier_eV": 5.19, "work_of_separation_J_per_m2": 0.6, "shortest_distance_across_A": 1.77, "interface_dipole_eV": 1.16}, "standard_errors": {}, "definitions": {"electron_barrier_eV": "The substrate's conduction edge less the Fermi level.", "hole_barrier_eV": "The Fermi level less the substrate's valence edge.", "work_of_separation_J_per_m2": "The energy to part the interface into two relaxed slabs, with the film still strained.", "shortest_distance_across_A": "The shortest distance between an atom of the substrate and one of the film.", "interface_dipole_eV": "How far joining raises the film's levels against the substrate's, from where a common vacuum level puts them."}, "search": ["the learned potential PET-MAD, with D3's dispersion, relaxed 32 placings, and has a work of separation of 0.94 J/m² for this one", "LuTaO₄ ends, before relaxing and in one cell of its face, in O₂, Lu at 0.8 Å, Ta at 1.2 Å, O₂ at 1.9 Å", "NiSi₂ ends, before relaxing and in one cell of its face, in Si, Ni at 0.8 Å, Si at 1.6 Å"], "other_endings": [], "bonding": "shortest distance across 1.77 Å (Si–O, the film's atom first); contacts within 1.17 times their covalent radii and 0.7 Å of both atoms' shortest: Si–O 5.8 per nm² at 1.77–1.83 Å, Si–Lu 1.9 per nm² at 2.95 Å, Ni–Lu 3.9 per nm² at 3.12–3.35 Å", "structure": {"cell_A": [[-4.493, 5.161, 0.0], [-5.549, -5.161, 0.0], [0.0, 0.0, 46.08]], "symbols": "O O Lu Ta O O O O Ta Lu O O O O Lu Ta O O O O Ta Lu O O O O Lu Ta O O O O Ta Lu O O O O Lu Ta O O O O Ta Lu O O O O Lu Ta O O O O Ta Lu O O O O Lu Ta O O O O Ta Lu O O O O Lu Ta O O O O Ta Lu O O O O Lu Ta O O O O Ta Lu O O Si Ni Si Si Ni Si Si Ni Si Si Ni Si Si Ni Si Si Ni Si Si Ni Si Si Ni Si Si Ni Si Si Ni Si Si Ni Si Si Ni Si Si Ni Si Si Ni Si Si Ni Si Si Ni Si", "substrate_atoms": 96, "positions_from_the_learned_potential_A": [[-3.37, 2.39, 6.51], [-1.39, 0.19, 6.51], [-4.63, 3.87, 7.47], [-2.38, 1.29, 7.59], [-8.73, 0.05, 8.36], [-6.6, -2.63, 8.36], [-1.33, -0.03, 9.17], [-3.42, 2.61, 9.17], [-7.66, -1.29, 9.86], [-5.42, -3.87, 10.22], [-6.5, -2.13, 11.04], [-8.83, -0.46, 11.04], [-3.57, 2.11, 11.93], [-1.19, 0.47, 11.93], [-4.62, 3.87, 12.74], [-2.38, 1.29, 13.12], [-8.71, -0.0, 13.83], [-6.62, -2.58, 13.83], [-1.33, 0.0, 14.55], [-3.43, 2.58, 14.55], [-7.66, -1.29, 15.26], [-5.42, -3.87, 15.64], [-6.47, -2.11, 16.45], [-8.85, -0.47, 16.45], [-3.57, 2.11, 17.3], [-1.19, 0.47, 17.3], [-4.62, 3.87, 18.11], [-2.38, 1.29, 18.49], [-8.71, -0.0, 19.2], [-6.62, -2.58, 19.2], [-1.33, 0.0, 19.92], [-3.43, 2.58, 19.92], [-7.66, -1.29, 20.63], [-5.42, -3.87, 21.01], [-6.47, -2.11, 21.82], [-8.85, -0.47, 21.82], [-3.57, 2.1, 22.77], [-1.21, 0.49, 22.71], [-4.64, 3.89, 23.46], [-2.39, 1.26, 23.92], [-8.64, -0.12, 24.75], [-6.6, -2.56, 24.62], [-1.26, -0.0, 25.31], [-3.33, 2.41, 25.49], [-7.53, -1.42, 26.05], [-5.31, -4.16, 26.5], [-6.39, -2.37, 27.31], [-8.91, -0.85, 27.34], [-3.9, -2.77, 6.51], [-6.41, 0.19, 6.51], [-5.16, -1.29, 7.47], [-7.4, 1.29, 7.59], [-3.71, 0.05, 8.36], [-6.07, 2.53, 8.36], [-6.36, -0.03, 9.17], [-3.95, -2.55, 9.17], [-2.64, -1.29, 9.86], [-4.89, 1.29, 10.22], [-5.97, 3.03, 11.04], [-3.81, -0.46, 11.04], [-4.1, -3.05, 11.93], [-6.21, 0.47, 11.93], [-5.15, -1.29, 12.74], [-7.4, 1.29, 13.12], [-3.69, -0.0, 13.83], [-6.09, 2.58, 13.83], [-6.35, 0.0, 14.55], [-3.95, -2.58, 14.55], [-2.64, -1.29, 15.26], [-4.89, 1.29, 15.64], [-5.94, 3.05, 16.45], [-3.83, -0.47, 16.45], [-4.1, -3.05, 17.3], [-6.21, 0.47, 17.3], [-5.15, -1.29, 18.11], [-7.4, 1.29, 18.49], [-3.69, -0.0, 19.2], [-6.09, 2.58, 19.2], [-6.35, 0.0, 19.92], [-3.95, -2.58, 19.92], [-2.64, -1.29, 20.63], [-4.89, 1.29, 21.01], [-5.94, 3.05, 21.82], [-3.83, -0.47, 21.82], [-4.1, -3.1, 22.83], [-6.25, 0.46, 22.74], [-5.17, -1.29, 23.45], [-7.39, 1.24, 23.96], [-3.64, -0.12, 24.59], [-6.1, 2.57, 24.57], [-6.26, -0.05, 25.43], [-3.9, -2.74, 25.59], [-2.6, -1.34, 25.98], [-4.93, 1.32, 26.55], [-5.85, 3.15, 27.09], [-3.43, -0.16, 27.29], [-5.95, 3.38, 39.57], [-4.48, 1.67, 38.83], [-6.65, 1.25, 38.14], [-4.45, 1.65, 36.55], [-6.61, 1.23, 35.78], [-6.01, 3.39, 35.06], [-6.62, 1.24, 33.47], [-6.01, 3.38, 32.71], [-4.53, 1.69, 31.97], [-6.04, 3.35, 30.31], [-4.49, 1.72, 29.67], [-6.7, 1.15, 28.91], [-8.73, 0.8, 39.57], [-7.26, -0.91, 38.83], [-3.87, 3.83, 38.14], [-7.22, -0.93, 36.55], [-3.84, 3.81, 35.78], [-8.78, 0.81, 35.06], [-3.85, 3.8, 33.48], [-8.8, 0.81, 32.77], [-7.31, -0.9, 32.13], [-8.75, 0.79, 30.44], [-7.29, -0.9, 29.93], [-3.82, 3.92, 28.98], [-5.09, -0.49, 39.57], [-3.62, -2.2, 38.83], [-5.79, -2.62, 38.14], [-3.59, -2.22, 36.55], [-5.75, -2.64, 35.78], [-5.15, -0.48, 35.06], [-5.75, -2.64, 33.47], [-5.13, -0.47, 32.76], [-3.69, -2.19, 31.99], [-5.13, -0.43, 30.4], [-3.74, -2.24, 29.72], [-5.92, -2.56, 29.0], [-2.32, 2.09, 39.57], [-0.85, 0.38, 38.83], [-3.01, -0.04, 38.14], [-0.82, 0.36, 36.55], [-2.98, -0.06, 35.78], [-2.37, 2.1, 35.06], [-2.97, -0.07, 33.47], [-2.37, 2.07, 32.76], [-0.91, 0.38, 31.94], [-2.36, 2.1, 30.41], [-0.89, 0.39, 29.64], [-3.08, -0.04, 29.0]], "relaxed_positions_A": [[-3.37, 2.39, 6.51], [-1.39, 0.19, 6.51], [-4.63, 3.87, 7.47], [-2.38, 1.29, 7.59], [-8.73, 0.05, 8.36], [-6.6, -2.63, 8.36], [-1.33, -0.03, 9.17], [-3.42, 2.61, 9.17], [-7.66, -1.29, 9.86], [-5.42, -3.87, 10.22], [-6.5, -2.13, 11.04], [-8.83, -0.46, 11.04], [-3.57, 2.11, 11.93], [-1.19, 0.47, 11.93], [-4.62, 3.87, 12.74], [-2.38, 1.29, 13.12], [-8.71, -0.0, 13.83], [-6.62, -2.58, 13.83], [-1.33, 0.0, 14.55], [-3.43, 2.58, 14.55], [-7.66, -1.29, 15.26], [-5.42, -3.87, 15.64], [-6.47, -2.11, 16.45], [-8.85, -0.47, 16.45], [-3.57, 2.11, 17.3], [-1.19, 0.47, 17.3], [-4.62, 3.87, 18.11], [-2.38, 1.29, 18.49], [-8.71, -0.0, 19.2], [-6.62, -2.58, 19.2], [-1.33, 0.0, 19.92], [-3.43, 2.58, 19.92], [-7.66, -1.29, 20.63], [-5.42, -3.87, 21.01], [-6.47, -2.11, 21.82], [-8.85, -0.47, 21.82], [-3.59, 2.1, 22.73], [-1.17, 0.48, 22.68], [-4.63, 3.89, 23.48], [-2.38, 1.26, 23.9], [-8.64, -0.13, 24.69], [-6.63, -2.54, 24.53], [-1.24, 0.02, 25.3], [-3.34, 2.39, 25.43], [-7.53, -1.42, 26.01], [-5.29, -4.16, 26.52], [-6.41, -2.37, 27.23], [-8.87, -0.86, 27.3], [-3.9, -2.77, 6.51], [-6.41, 0.19, 6.51], [-5.16, -1.29, 7.47], [-7.4, 1.29, 7.59], [-3.71, 0.05, 8.36], [-6.07, 2.53, 8.36], [-6.36, -0.03, 9.17], [-3.95, -2.55, 9.17], [-2.64, -1.29, 9.86], [-4.89, 1.29, 10.22], [-5.97, 3.03, 11.04], [-3.81, -0.46, 11.04], [-4.1, -3.05, 11.93], [-6.21, 0.47, 11.93], [-5.15, -1.29, 12.74], [-7.4, 1.29, 13.12], [-3.69, -0.0, 13.83], [-6.09, 2.58, 13.83], [-6.35, 0.0, 14.55], [-3.95, -2.58, 14.55], [-2.64, -1.29, 15.26], [-4.89, 1.29, 15.64], [-5.94, 3.05, 16.45], [-3.83, -0.47, 16.45], [-4.1, -3.05, 17.3], [-6.21, 0.47, 17.3], [-5.15, -1.29, 18.11], [-7.4, 1.29, 18.49], [-3.69, -0.0, 19.2], [-6.09, 2.58, 19.2], [-6.35, 0.0, 19.92], [-3.95, -2.58, 19.92], [-2.64, -1.29, 20.63], [-4.89, 1.29, 21.01], [-5.94, 3.05, 21.82], [-3.83, -0.47, 21.82], [-4.12, -3.09, 22.78], [-6.23, 0.46, 22.69], [-5.17, -1.27, 23.47], [-7.4, 1.25, 23.93], [-3.6, -0.16, 24.51], [-6.12, 2.6, 24.49], [-6.23, -0.05, 25.34], [-3.9, -2.76, 25.53], [-2.58, -1.34, 25.97], [-4.92, 1.29, 26.54], [-5.79, 3.14, 27.02], [-3.44, -0.16, 27.23], [-5.97, 3.43, 39.52], [-4.5, 1.72, 38.78], [-6.66, 1.29, 38.09], [-4.47, 1.7, 36.5], [-6.63, 1.28, 35.73], [-6.02, 3.44, 35.01], [-6.63, 1.25, 33.41], [-6.03, 3.4, 32.65], [-4.56, 1.71, 31.91], [-6.05, 3.33, 30.24], [-4.52, 1.69, 29.61], [-6.74, 1.15, 28.86], [-8.74, 0.85, 39.52], [-7.27, -0.86, 38.78], [-3.89, 3.87, 38.09], [-7.24, -0.88, 36.5], [-3.85, 3.86, 35.73], [-8.8, 0.86, 35.01], [-3.87, 3.8, 33.42], [-8.82, 0.82, 32.72], [-7.34, -0.88, 32.07], [-8.78, 0.76, 30.37], [-7.32, -0.92, 29.86], [-3.87, 3.89, 28.96], [-5.11, -0.44, 39.52], [-3.64, -2.15, 38.78], [-5.8, -2.58, 38.09], [-3.61, -2.17, 36.5], [-5.77, -2.59, 35.73], [-5.16, -0.44, 35.01], [-5.76, -2.62, 33.41], [-5.14, -0.45, 32.68], [-3.71, -2.19, 31.93], [-5.15, -0.46, 30.31], [-3.75, -2.26, 29.65], [-5.93, -2.58, 28.98], [-2.33, 2.14, 39.52], [-0.86, 0.43, 38.78], [-3.03, 0.0, 38.09], [-0.83, 0.41, 36.5], [-3.0, -0.01, 35.73], [-2.39, 2.15, 35.01], [-2.98, -0.06, 33.41], [-2.39, 2.1, 32.7], [-0.93, 0.4, 31.89], [-2.38, 2.08, 30.33], [-0.92, 0.37, 29.6], [-3.09, -0.06, 28.97]], "largest_force_eV_per_A": 0.056}, "run_times": ["structure search with the learned potential PET-MAD and D3 (144 atoms): 176 s on 16 vCPUs (Intel Xeon).", "r²SCAN+rVV10 potentials and edges of a bulk crystal in our DFT code (12 atoms): 5 s on 16 vCPUs (AMD EPYC).", "HSE06 band edges of a bulk crystal in our DFT code (12 atoms): 39 s on 16 vCPUs (AMD EPYC).", "r²SCAN+rVV10 relaxation of a slab in our DFT code, 2 runs (96 to 144 atoms): 305 to 2,245 s each on 16 vCPUs (Intel Xeon).", "r²SCAN+rVV10 single point of a slab in our DFT code, 2 runs (96 to 144 atoms): 295 to 3,694 s each on 16 vCPUs (AMD EPYC, Intel Xeon).", "r²SCAN+rVV10 relaxation of a slab in our DFT code (48 atoms): 33 s on 16 vCPUs (Intel Xeon).", "r²SCAN+rVV10 single point of a slab in our DFT code (48 atoms): 68 s on 16 vCPUs (Intel Xeon)."]}